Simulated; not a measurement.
{"formula": "Zr2(PO4)2(SeO4)", "space_group": "Cc", "property": "lattice thermal conductivity", "of": {"temperature_K": 300}, "method": {"name": "harmonic phonons by finite displacements in r²SCAN", "program": "Our DFT code for the forces and phonopy 4.13 for the interpolation, with our own scripts for the force constants and sums", "known_error": "In our tests of r²SCAN, 11 of 136 crystals with a measured structure had an imaginary mode, and in 7 crystals whose lowest mode was at 20i to 73i cm⁻¹, VASP's lay within 9 cm⁻¹ of it."}, "notes": ["The remaining notes are on the crystal's structure and ground state.", "The gap in r²SCAN is typically 20 to 30% too narrow, by our tests."], "caution": "Some of these results are doubtful; see the notes after them.", "values": {"conductivity_W_per_m_K": null}, "structure": {"cell": {"a": 15.538, "b": 9.019, "c": 9.275, "beta": 124.07}, "sites": [["Zr", "4a", 0, 0.2306, 0], ["Zr", "4a", 0.2155, 0.2543, 0.6441], ["P", "4a", 0.1124, 0.0274, 0.8272], ["P", "4a", 0.2472, 0.3933, 0.3257], ["Se", "4a", 0.4588, 0.0964, 0.8075], ["O", "4a", 0.0332, 0.068, 0.1702], ["O", "4a", 0.0485, 0.1234, 0.8715], ["O", "4a", 0.0617, 0.3231, 0.4692], ["O", "4a", 0.1473, 0.3209, 0.1747], ["O", "4a", 0.1702, 0.1279, 0.7764], ["O", "4a", 0.1859, 0.072, 0.4809], ["O", "4a", 0.2422, 0.4389, 0.7904], ["O", "4a", 0.2549, 0.368, 0.4967], ["O", "4a", 0.3447, 0.3296, 0.3446], ["O", "4a", 0.3646, 0.1668, 0.8156], ["O", "4a", 0.463, 0.0821, 0.3317], ["O", "4a", 0.4433, 0.127, 0.6218]], "relaxed_in": "r²SCAN", "starting_structure": "a guess, made by putting other elements into another crystal's structure, and relaxing or resizing it with learned potentials"}, "ground_state": {"method": "r²SCAN", "program": "our DFT code", "energy_above_hull_meV_per_atom": 0, "magnetic_order": "none"}, "notes_on_the_results": {"notes": ["No conductivity was calculated, since the Boltzmann equation needs every phonon to be real.", "There are imaginary modes at 2 of the 6 wavevectors that were calculated. The lowest calculated mode is 23i cm⁻¹ at Γ. It has 97% of its kinetic energy on O. O moves furthest. So the crystal would probably distort at 0 K, unless zero-point motion prevents it. Heat can make such a structure stable, which harmonic phonons can't show."]}, "run_times": {"this_property": ["Our DFT code, r²SCAN single point, 460 runs: from 13 s (34 atoms, 32 k-points) to 2.4 min (68 atoms, 16 k-points) on 16 vCPUs (Intel Xeon), summing to 4.8 h.", "Our DFT code, r²SCAN DFPT permittivity and Born charges with their ground state (34 atoms, 16 k-points, further k-points of its own for the field's response): 43 s on 16 vCPUs (Intel Xeon).", "phonopy, phonon spectrum and thermal properties from given force constants (34 atoms): 49 s on 4 vCPUs (Intel Xeon).", "phonopy, phonon density of states from given force constants (34 atoms): 16 s on 4 vCPUs (Intel Xeon).", "Together these used 77 vCPU-hours."]}}